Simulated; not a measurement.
{"formula": "Sr3V2O3S4", "space_group": "P6_3", "property": "a calculation that gave no result", "of": {"calculation": "the electrons' response", "settings": {"functional": "hse06"}}, "method": {"name": "the electrons' response in HSE06, for the crystal as relaxed in r²SCAN", "program": "dft"}, "notes": ["The remaining notes are on the crystal's structure and ground state.", "r²SCAN can choose the wrong magnetic order, or give one to a crystal that really has none."], "caution": "The crystal's structure or ground state is in some doubt; see the notes after the results.", "structure": {"cell": {"a": 9.676, "c": 5.894}, "sites": [["Sr", "6c", 0.0643, 0.378, 0], ["V", "2a", 0, 0, 0.2733], ["V", "2b", "1/3", "2/3", 0.6319], ["O", "6c", 0.1491, 0.6109, 0.7332], ["S", "2b", "1/3", "2/3", 0.256], ["S", "6c", 0.0357, 0.2198, 0.5238]], "relaxed_in": "r²SCAN", "starting_structure": "a guess, made by putting other elements into another crystal's structure, and relaxing or resizing it with learned potentials"}, "ground_state": {"method": "r²SCAN", "program": "dft", "energy_above_hull_meV_per_atom": 0, "magnetic_order": "ferromagnetic", "kind_of_order_is_decided_in_this_method": false}, "notes_on_the_results": {"notes": ["The electrons, or their response, did not reach self-consistency.", "The remaining notes are on the crystal's structure and ground state.", "The magnetic order is undecided, since the lowest states are too close to rank with confidence.", "A distortion to a lower symmetry shifts atoms by up to 0.01 Å, which is averaged out in the structure that is given.", "Without a U, the gap in r²SCAN of a compound with moments on an open d shell can be several times too narrow."]}, "run_times": {"this_calculation": ["HSE06 single point (24 atoms, 24 k-points, spin-polarised): 5.0 min on 16 vCPUs (Intel Xeon).", "HSE06 DFPT permittivity and Born charges with their ground state, stopped by an error, 2 runs (24 atoms, 24 k-points, spin-polarised): 20 to 22 min each on 32 vCPUs (Intel Xeon).", "Together these used 23 vCPU-hours."]}}